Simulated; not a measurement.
{"material": "I4/mcm W₅Si₃(100) on Fm-3m K₂SnCl₆(100)", "family": "metals on semiconductors and insulators", "design": {"substrate": "K2SnCl6", "film": "W5Si3", "fit": 1}, "method": "One abrupt interface between two stoichiometric slabs in vacuum, at 0 K, with the film strained to the substrate. Indices are on the axes of each space group's standard setting. Each crystal was relaxed beforehand in r²SCAN+rVV10 in VASP. The learned potential PET-MAD ranked its faces and endings, and with D3 chose the arrangement, and but for magnetic metals and some other magnets set the film's thinning and inner displacements and each slab's far face, which DFT holds as they are. r²SCAN+rVV10 in our DFT code (PAW, 480 eV, dipole correction) relaxed up to 6 Å on each side of the interface, and the same atoms of each slab alone, for up to three pairs of endings. The values are those of the pair with the highest work of separation less the cost of its two cuts, which is the potential's less what the bare slabs gain in DFT. Band edges are those of the unstrained bulk crystals in HSE06, plus any spin–orbit shift from r²SCAN in VASP, lined up by the atoms' potentials in each slab's middle, and followed to the interface along any field there.", "check_against_measurements": {"summary": "The barriers were compared with published measurements on 249 pairs, whatever face was measured and with a pair's two barriers related by its measured gap, and were 0.45 eV off for electrons and 0.53 for holes (root mean square), with the largest misses on wide gaps. Their differences between two substrates under one metal beat predicting none, though for electrons only narrowly without the gaps of over 5 eV, but those between two metals on one substrate didn't: they were 0.44 eV off against 0.38, though 70% of those measured at 0.2 eV or more had the right sign. The works were compared with those of 62 pairs, mostly from liquid drops on ceramics or glass and then raised by 28% (the median by which the solid metals' calculated surface energies exceed their liquids' measured surface tensions), and were 0.76 J/m² too high on average, most of all on nitrides, SiC and diamond, and their differences were worse than predicting none (1.04 against 0.54 J/m²). The dipole is unchecked. Where two metals' barriers were calculated to differ by 0.65 eV or more, the measured difference was typically a third of that, so a ranking of metals is the calculation's, and may not hold in real contacts. The 25 electron barriers that were calculated at 0.6 eV or less, with 1.5 eV or more for holes, were 0.5 eV too low on average. About a fifth of the library was added after this comparison: most of its magnets, ordered alloys and semimetals, every crystal of over 24 atoms, and those with Pr, Nd or a noble gas. Eleven electron barriers with those metals, seven of them Cr's, were then 0.77 eV off, or 0.43 without Cr on BN, which was 2.2 eV too low. Three more were stopped unfinished.", "properties": {"electron barrier": {"bar": "missed, with an error in a change of substrate of 0.63 eV, against a bar of 0.40 and 1.31 for predicting no change", "least_change_taken_as_resolved": "0.65 eV"}, "hole barrier": {"bar": "missed, with an error in a change of substrate of 0.80 eV, against a bar of 0.40 and 1.71 for predicting no change", "least_change_taken_as_resolved": "0.8 eV"}}, "failed": {"a barrier's change between two metals on one substrate": "an error of 0.44 eV, against a bar of 0.40 and 0.38 for predicting no change", "work of separation": "an error in a change of 1.04 J/m², against a bar of 0.45 and 0.54 for predicting no change"}}, "known_limit": "Against measurements of liquid metals on crystals with a gap, this method's works of separation did worse than predicting no change. They are those of ideal, clean faces, and can be many times the measured ones, above all on diamond, SiC and nitrides. Our DFT code often warns that a k-mesh, which is shifted off Γ, lacks the crystal's symmetry. For 107 bulk crystals with that warning, the HSE06 gaps were within 0.1 eV of VASP's. Its effect on the slabs is untested.", "warnings": ["Nothing tests how far the two crystals would react in time, or whether this interface could be grown. Other faces, endings or oxygen contents can give very different values."], "caution": "Some of these results are doubtful; see the notes after them.", "substrate": {"formula": "K2SnCl6", "space_group": "Fm-3m", "lattice_lengths_A": [9.881, 9.881, 9.881], "face": "(100)", "cells_in_the_ending": 1, "outer_planes_before_relaxing": "KCl, SnCl₄ at 2.5 Å (the cut goes through a plane of K₂Cl₂, and leaves it partly filled, with KCl)", "on_the_relaxed_bare_face": "each element's outermost atom lies at a depth of 0.0 Å for Cl, 0.6 Å for K and 2.5 Å for Sn", "hse06_gap_eV": 3.7, "r2scan_rvv10_gap_without_spin_orbit_coupling_eV": 2.86, "spin_orbit_coupling_included": true, "bare_ionisation_energy_eV": 6.92, "bare_electron_affinity_eV": 3.22}, "film": {"formula": "W5Si3", "space_group": "I4/mcm", "lattice_lengths_A": [9.595, 9.595, 4.925], "face": "(100)", "cells_in_the_ending": 1, "outer_planes_before_relaxing": "W₂, Si₂ at 1.0 Å, W₂ at 1.9 Å, W₂Si₂ at 2.7 Å", "on_the_relaxed_bare_face": "each element's outermost atom lies at a depth of 0.0 Å for W and 0.5 Å for Si", "note": "The lattice lengths are the unstrained crystal's, and the bare levels the strained film's.", "bare_work_function_eV": 4.45}, "fit": "2 cells of W₅Si₃(100) on 2 of K₂SnCl₆(100), with [001] along [001], in 97.6 Å² and 168 atoms; the film is strained by +3.0% and +0.3% in the plane and −1.0% along its normal", "values": {"electron_barrier_eV": 0.36, "hole_barrier_eV": 3.34, "work_of_separation_J_per_m2": 0.4, "shortest_distance_across_A": 2.49, "interface_dipole_eV": 0.87}, "standard_errors": {}, "definitions": {"electron_barrier_eV": "The substrate's conduction edge less the Fermi level.", "hole_barrier_eV": "The Fermi level less the substrate's valence edge.", "work_of_separation_J_per_m2": "The energy to part the interface into two relaxed slabs, with the film still strained.", "shortest_distance_across_A": "The shortest distance between an atom of the substrate and one of the film.", "interface_dipole_eV": "How far joining raises the film's levels against the substrate's, from where a common vacuum level puts them."}, "search": ["the learned potential PET-MAD, with D3's dispersion, relaxed 32 placings, and has a work of separation of 0.45 J/m² for this one", "K₂SnCl₆ ends, before relaxing and in one cell of its face, in KCl, SnCl₄ at 2.5 Å (the cut goes through a plane of K₂Cl₂, and leaves it partly filled, with KCl)", "W₅Si₃ ends, before relaxing and in one cell of its face, in W₂, Si₂ at 1.0 Å, W₂ at 1.9 Å, W₂Si₂ at 2.7 Å"], "other_endings": [], "bonding": "shortest distance across 2.49 Å (W–Cl, the film's atom first); contacts within 1.17 times their covalent radii and 0.7 Å of both atoms' shortest: W–Cl 2.0 per nm² at 2.49–2.52 Å, Si–K 1.0 per nm² at 3.55 Å, W–K 2.0 per nm² at 3.67–3.80 Å", "structure": {"cell_A": [[6.987, 6.987, 0.0], [-6.987, 6.987, 0.0], [0.0, 0.0, 50.4]], "symbols": "K Cl Sn Cl Cl Cl Cl Cl K K Cl Sn Cl Cl Cl Cl Cl K K Cl Sn Cl Cl Cl Cl Cl K K Cl Sn Cl Cl Cl Cl Cl K K Cl Sn Cl Cl Cl Cl Cl K K Cl Sn Cl Cl Cl Cl Cl K K Cl Sn Cl Cl Cl Cl Cl K K Cl Sn Cl Cl Cl Cl Cl K W W Si Si W W W W Si Si W W Si Si W W W W Si Si W W W W Si Si W W Si Si W W W W Si Si W W W W Si Si W W Si Si W W W W Si Si W W W W Si Si W W Si Si W W W W Si Si W W W W Si Si W W Si Si W W W W Si Si W W W W Si Si W W Si Si W W", "substrate_atoms": 72, "positions_from_the_learned_potential_A": [[-3.55, 6.99, 7.69], [3.45, 3.49, 7.11], [-3.49, 10.48, 9.56], [1.78, 5.22, 9.63], [-1.77, 8.74, 9.58], [-5.21, 8.75, 9.64], [5.21, 5.22, 9.57], [-3.45, 10.48, 12.01], [0.01, 3.49, 12.06], [-3.49, 6.99, 12.15], [6.98, 6.99, 12.12], [0.0, 0.0, 14.56], [-1.72, 8.71, 14.56], [1.72, 5.26, 14.56], [5.26, 5.26, 14.56], [1.72, 1.72, 14.56], [0.0, 0.0, 17.0], [-3.49, 6.99, 17.03], [-0.0, 10.48, 17.03], [-3.49, 10.48, 17.06], [3.49, 3.49, 19.5], [1.77, 5.22, 19.5], [-1.77, 8.76, 19.5], [1.77, 1.77, 19.5], [5.22, 5.22, 19.5], [-3.46, 10.51, 21.97], [-0.01, 3.57, 21.84], [-3.41, 7.0, 21.9], [-0.15, 13.75, 21.95], [0.0, 13.95, 24.3], [-1.57, 8.87, 24.54], [1.64, 5.17, 24.46], [5.32, 5.38, 24.99], [-5.26, 8.65, 24.37], [0.05, 6.98, 26.99], [-0.2, 3.66, 26.44], [3.43, 6.99, 7.69], [3.45, 10.47, 7.11], [-3.49, 3.49, 9.56], [-5.21, 5.22, 9.63], [5.21, 8.74, 9.58], [1.77, 8.75, 9.64], [-1.77, 5.22, 9.57], [-3.45, 3.5, 12.01], [0.01, 10.48, 12.06], [3.5, 6.99, 12.15], [-0.01, 6.99, 12.12], [0.0, 6.99, 14.56], [5.26, 8.71, 14.56], [-5.26, 5.26, 14.56], [-1.72, 5.26, 14.56], [1.72, 8.71, 14.56], [0.0, 6.99, 17.0], [3.49, 6.99, 17.03], [-0.0, 3.49, 17.03], [-3.49, 3.49, 17.06], [3.49, 10.48, 19.5], [1.77, 12.2, 19.5], [-1.77, 1.77, 19.5], [1.77, 8.76, 19.5], [-1.77, 5.22, 19.5], [-3.5, 3.51, 21.96], [0.02, 10.35, 21.85], [3.39, 6.98, 21.89], [-0.02, 7.02, 22.06], [0.02, 7.01, 24.51], [-1.65, 1.75, 24.44], [1.7, 12.24, 24.56], [-1.82, 5.4, 24.49], [1.86, 8.62, 24.46], [0.17, 0.43, 27.15], [0.39, 10.28, 26.58], [0.6, 1.72, 43.29], [-3.73, 9.55, 43.29], [1.52, 4.29, 42.68], [-4.66, 6.97, 42.68], [-2.31, 8.12, 41.65], [-0.84, 3.14, 41.65], [3.67, 3.88, 40.93], [1.92, 2.14, 40.94], [0.17, 7.38, 41.27], [-1.57, 5.63, 41.27], [0.85, 4.96, 40.33], [-3.99, 6.3, 40.33], [-3.0, 8.8, 39.36], [-0.14, 2.45, 39.36], [-1.19, 7.0, 38.95], [-1.96, 4.27, 38.95], [-5.39, 7.7, 38.38], [2.25, 3.56, 38.38], [-3.61, 5.93, 37.86], [0.47, 5.33, 37.87], [-0.51, 2.82, 36.97], [-2.63, 8.44, 36.97], [-1.57, 5.63, 36.27], [0.17, 7.37, 36.27], [1.92, 2.14, 36.27], [3.67, 3.88, 36.27], [-4.38, 6.7, 35.56], [1.24, 4.57, 35.56], [-1.28, 3.59, 34.67], [-1.86, 7.67, 34.67], [0.49, 1.81, 34.15], [-3.63, 9.44, 34.16], [-0.21, 6.02, 33.59], [-2.93, 5.25, 33.59], [1.6, 4.2, 33.18], [-4.75, 7.04, 33.17], [-2.23, 8.04, 32.21], [-0.91, 3.21, 32.22], [3.66, 3.88, 31.63], [1.93, 2.13, 31.65], [0.18, 7.38, 31.26], [-1.58, 5.63, 31.27], [0.92, 4.9, 30.89], [-0.56, 9.85, 30.88], [-2.93, 8.71, 29.86], [3.3, 6.05, 29.86], [-2.01, 11.29, 29.23], [2.38, 3.48, 29.24], [4.09, 5.21, 43.29], [-0.24, 13.04, 43.29], [5.01, 7.78, 42.68], [-1.17, 10.46, 42.68], [1.18, 11.61, 41.65], [2.66, 6.64, 41.65], [0.18, 0.39, 40.93], [5.42, 5.63, 40.94], [-3.32, 3.88, 41.27], [1.92, 9.12, 41.27], [4.34, 8.45, 40.33], [-0.5, 9.8, 40.33], [0.49, 12.3, 39.36], [3.35, 5.95, 39.36], [2.31, 10.49, 38.95], [1.53, 7.76, 38.95], [-1.89, 11.2, 38.38], [5.74, 7.06, 38.38], [-0.12, 9.42, 37.86], [3.96, 8.82, 37.87], [2.98, 6.32, 36.97], [0.86, 11.93, 36.97], [1.92, 9.12, 36.27], [-3.32, 3.88, 36.27], [5.41, 5.63, 36.27], [0.17, 0.39, 36.27], [-0.88, 10.19, 35.56], [4.73, 8.06, 35.56], [2.21, 7.08, 34.66], [1.63, 11.16, 34.67], [3.99, 5.31, 34.16], [-0.14, 12.94, 34.15], [3.29, 9.5, 33.59], [0.56, 8.74, 33.59], [5.11, 7.7, 33.16], [-1.25, 10.54, 33.17], [1.26, 11.55, 32.22], [2.59, 6.71, 32.21], [0.18, 0.39, 31.59], [5.41, 5.63, 31.65], [-3.32, 3.88, 31.28], [1.92, 9.12, 31.26], [4.41, 8.37, 30.87], [-4.05, 6.39, 30.87], [0.53, 12.2, 29.88], [-0.16, 2.56, 29.9], [-5.42, 7.86, 29.18], [5.8, 6.91, 29.17]], "relaxed_positions_A": [[-3.55, 6.99, 7.69], [3.45, 3.49, 7.11], [-3.49, 10.48, 9.56], [1.78, 5.22, 9.63], [-1.77, 8.74, 9.58], [-5.21, 8.75, 9.64], [5.21, 5.22, 9.57], [-3.45, 10.48, 12.01], [0.01, 3.49, 12.06], [-3.49, 6.99, 12.15], [6.98, 6.99, 12.12], [0.0, 0.0, 14.56], [-1.72, 8.71, 14.56], [1.72, 5.26, 14.56], [5.26, 5.26, 14.56], [1.72, 1.72, 14.56], [0.0, 0.0, 17.0], [-3.49, 6.99, 17.03], [0.0, 10.48, 17.03], [-3.49, 10.48, 17.06], [3.49, 3.49, 19.5], [1.77, 5.22, 19.5], [-1.77, 8.76, 19.5], [1.77, 1.77, 19.5], [5.22, 5.22, 19.5], [-3.45, 10.5, 21.95], [-0.02, 3.55, 21.95], [-3.43, 7.0, 22.02], [-0.17, 13.67, 22.05], [-0.02, 13.92, 24.44], [-1.56, 8.85, 24.51], [1.61, 5.13, 24.41], [5.24, 5.34, 25.02], [-5.24, 8.61, 24.31], [0.05, 6.91, 26.96], [-0.25, 3.66, 26.46], [3.43, 6.99, 7.69], [3.45, 10.47, 7.11], [-3.49, 3.49, 9.56], [-5.21, 5.22, 9.63], [5.21, 8.74, 9.58], [1.77, 8.75, 9.64], [-1.77, 5.22, 9.57], [-3.45, 3.5, 12.01], [0.01, 10.48, 12.06], [3.5, 6.99, 12.15], [-0.01, 6.99, 12.12], [0.0, 6.99, 14.56], [5.26, 8.71, 14.56], [-5.26, 5.26, 14.56], [-1.72, 5.26, 14.56], [1.72, 8.71, 14.56], [0.0, 6.99, 17.0], [3.49, 6.99, 17.03], [0.0, 3.49, 17.03], [-3.49, 3.49, 17.06], [3.49, 10.48, 19.5], [1.77, 12.2, 19.5], [-1.77, 1.77, 19.5], [1.77, 8.76, 19.5], [-1.77, 5.22, 19.5], [-3.51, 3.51, 21.94], [0.04, 10.35, 21.96], [3.43, 6.95, 22.02], [-0.01, 7.0, 22.05], [0.01, 6.98, 24.52], [-1.66, 1.77, 24.39], [1.66, 12.16, 24.62], [-1.84, 5.38, 24.43], [1.87, 8.57, 24.44], [0.15, 0.43, 27.1], [0.39, 10.13, 26.67], [0.61, 1.74, 43.26], [-3.73, 9.57, 43.26], [1.52, 4.31, 42.64], [-4.66, 6.99, 42.64], [-2.31, 8.14, 41.62], [-0.83, 3.16, 41.62], [3.68, 3.9, 40.9], [1.93, 2.15, 40.9], [0.18, 7.4, 41.24], [-1.57, 5.65, 41.24], [0.85, 4.98, 40.3], [-3.99, 6.32, 40.29], [-3.0, 8.82, 39.33], [-0.14, 2.47, 39.33], [-1.18, 7.01, 38.91], [-1.95, 4.29, 38.91], [-5.38, 7.72, 38.34], [2.25, 3.58, 38.35], [-3.61, 5.95, 37.83], [0.47, 5.35, 37.83], [-0.51, 2.84, 36.94], [-2.63, 8.46, 36.94], [-1.57, 5.65, 36.23], [0.18, 7.39, 36.24], [1.93, 2.16, 36.23], [3.67, 3.9, 36.23], [-4.37, 6.72, 35.53], [1.24, 4.59, 35.53], [-1.28, 3.61, 34.64], [-1.86, 7.69, 34.64], [0.5, 1.83, 34.1], [-3.63, 9.46, 34.12], [-0.21, 6.03, 33.58], [-2.93, 5.27, 33.59], [1.61, 4.21, 33.13], [-4.75, 7.08, 33.12], [-2.25, 8.08, 32.17], [-0.9, 3.22, 32.19], [3.68, 3.9, 31.55], [1.93, 2.16, 31.56], [0.18, 7.4, 31.25], [-1.58, 5.65, 31.23], [0.89, 4.94, 30.88], [-0.54, 9.85, 30.87], [-2.92, 8.76, 29.75], [3.29, 6.04, 29.76], [-1.93, 11.29, 29.26], [2.3, 3.51, 29.27], [4.1, 5.23, 43.26], [-0.24, 13.06, 43.26], [5.02, 7.8, 42.64], [-1.16, 10.48, 42.64], [1.19, 11.63, 41.62], [2.66, 6.65, 41.62], [0.18, 0.41, 40.9], [5.42, 5.65, 40.9], [-3.32, 3.9, 41.24], [1.93, 9.14, 41.24], [4.35, 8.47, 40.3], [-0.49, 9.82, 40.29], [0.5, 12.32, 39.33], [3.36, 5.96, 39.33], [2.31, 10.51, 38.91], [1.54, 7.78, 38.91], [-1.89, 11.22, 38.34], [5.74, 7.07, 38.35], [-0.12, 9.44, 37.83], [3.97, 8.84, 37.83], [2.99, 6.33, 36.94], [0.86, 11.95, 36.94], [1.92, 9.14, 36.23], [-3.31, 3.9, 36.24], [5.42, 5.65, 36.23], [0.18, 0.41, 36.23], [-0.88, 10.21, 35.53], [4.73, 8.08, 35.53], [2.22, 7.1, 34.64], [1.63, 11.18, 34.64], [3.99, 5.33, 34.11], [-0.14, 12.96, 34.11], [3.29, 9.52, 33.59], [0.57, 8.76, 33.58], [5.11, 7.71, 33.12], [-1.24, 10.58, 33.13], [1.26, 11.58, 32.18], [2.61, 6.72, 32.18], [0.18, 0.41, 31.52], [5.42, 5.65, 31.56], [-3.32, 3.91, 31.25], [1.94, 9.14, 31.23], [4.4, 8.4, 30.85], [-4.05, 6.41, 30.84], [0.55, 12.23, 29.83], [-0.19, 2.56, 29.84], [-5.44, 7.81, 29.16], [5.8, 7.0, 29.17]], "largest_force_eV_per_A": 0.078}, "notes_on_the_results": {"warnings": ["K₂SnCl₆'s bare levels, and so the dipole, are those of its partly filled plane, and may be far from a real surface's. So may the line-up, where the crystals hardly bond."]}, "run_times": ["structure search with the learned potential PET-MAD and D3 (168 atoms): 776 s on 16 vCPUs (AMD EPYC).", "r²SCAN+rVV10 potentials and edges of a bulk crystal in our DFT code (9 atoms): 5 s on 16 vCPUs (AMD EPYC).", "HSE06 band edges of a bulk crystal in our DFT code (9 atoms): 8 s on 16 vCPUs (AMD EPYC).", "r²SCAN+rVV10 relaxation of a slab in our DFT code, 3 runs (72 to 168 atoms): 89 to 2,591 s each on 16 vCPUs (Intel Xeon).", "r²SCAN+rVV10 single point of a slab in our DFT code (168 atoms): 173 s on 60 vCPUs (AMD EPYC).", "r²SCAN+rVV10 single point of a slab in our DFT code, 2 runs (72 to 96 atoms): 156 to 254 s each on 16 vCPUs (Intel Xeon)."]}